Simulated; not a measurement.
{"formula": "CsPt2B2", "space_group": "C2/m", "property": "plasma frequency and Fermi velocity", "method": {"name": "r²SCAN", "program": "The DFT code and BoltzTraP2 26.3.1", "known_error": "In our tests on 28 metals, its plasma frequencies missed the measured ones by 13% in the median and were mostly too high, most of all in the magnets Fe and FeSn, at 1.7 and 2.6 times the measured."}, "notes": ["BoltzTraP2 interpolated the bands from 1481 irreducible k-points. The sums over the Fermi surface are at 300 K, without spin–orbit coupling. The plasma frequency is Drude's, unscreened. All electrons are taken to have one mean free path λ, which isn't calculated. Correlations that make electrons heavier are left out."], "values": {"plasma_frequency_eV": 3.17, "rms_fermi_velocity_1e5_m_per_s": 6.72, "resistivity_times_mean_free_path_1e-16_ohm_m2": 33.6, "lowest_plasma_frequency_eV": 0.54, "highest_plasma_frequency_eV": 4.1, "resistivity_times_mean_free_path_along_best_axis_1e-16_ohm_m2": 21.1, "resistivity_times_mean_free_path_along_worst_axis_1e-16_ohm_m2": null}, "structure": {"cell": {"a": 5.195, "b": 6.612, "c": 7.111, "beta": 113.38}, "sites": [["Cs", "2a", 0, 0, 0], ["Pt", "4h", 0, 0.2058, 0.5], ["B", "4i", 0.3289, 0, 0.5109]], "relaxed_in": "r²SCAN", "starting_structure": "a guess, made by putting other elements into another crystal's structure, and relaxing or resizing it with learned potentials"}, "ground_state": {"method": "r²SCAN", "program": "dft", "energy_above_hull_meV_per_atom": 0, "magnetic_order": "none"}, "notes_on_the_results": {"notes": ["The plasma frequency is 4.10 eV along b, 3.62 along a and 0.54 normal to the ab plane, with a root mean square of 3.17. On their own k-mesh, these sums have 0.19 states per eV and atom at the Fermi level.", "The resistivity times λ is 21.1 × 10⁻¹⁶ Ω m² along b, 24.5 along a and 1200 normal to the ab plane, with a harmonic mean of 33.6. A product of over 999 isn't given as a value, since it is only rough, and the k-mesh's noise can make it far too low."]}, "run_times": {"this_property": ["r²SCAN single point with band energies (5 atoms, 384 k-points, bands at 196 k-points): 17 s on 4 vCPUs (Intel Xeon).", "r²SCAN single point with band energies, 4 runs (5 atoms, 384 k-points): from 10 s (bands at 320 k-points) to 22 s (bands at 1,481 k-points) on 16 vCPUs (Intel Xeon), summing to 58 s.", "BoltzTraP2, band interpolation and Boltzmann transport, 3 runs (5 atoms, 1 band): from 3 s (196 irreducible k-points) to 12 s (1,481 irreducible k-points) on 4 vCPUs (AMD EPYC), summing to 19 s.", "Together these used 18 vCPU-minutes."]}}